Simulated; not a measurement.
{"formula": "Ca4P2Te", "space_group": "I-42d", "property": "surface energy and band edges", "of": {"face": "(1 1 0)", "terminations": ["Te, with Ca at 0.63 Å beneath it as cut", "Ca, with P at 0.14 Å beneath it as cut"]}, "method": {"name": "r²SCAN+rVV10 on a slab", "program": "dft"}, "notes": ["The cut breaks 14.2 Ca–P (2.96 to 3.27 Å) and 7.1 Ca–Te (3.07 to 3.30 Å) bonds per nm², for the two new faces together.", "The slab's two sides differ, so its energy and stress are their means, and any pair of numbers is in the order of the terminations.", "The slab is bare and stoichiometric. A learned potential (PET-OMat) chose its cut.", "The values leave out spin–orbit coupling.", "The remaining notes are on the crystal's structure and ground state.", "The gap in r²SCAN+rVV10 is typically 20 to 30% too narrow, by our tests."], "caution": "Some of these results are doubtful; see the notes after them.", "values": {"mean_surface_energy_J_per_m2": null, "ionisation_energy_eV": null, "electron_affinity_eV": null}, "structure": {"cell": {"a": 8.96, "c": 8.887}, "sites": [["Ca", "16e", 0.0725, 0.1725, 0.3199], ["P", "8d", 0.3721, 0.25, 0.125], ["Te", "4a", 0, 0, 0]], "relaxed_in": "r²SCAN+rVV10", "starting_structure": "a guess, made by putting other elements into another crystal's structure, and relaxing or resizing it with learned potentials", "slab": {"atoms": 42, "thickness_A": 19.0, "surface_cell": {"a": 7.74, "b": 7.74, "gamma": 109.9}}}, "ground_state": {"method": "r²SCAN+rVV10", "program": "dft", "energy_above_hull_meV_per_atom": 0, "magnetic_order": "none"}, "notes_on_the_results": {"notes": ["As cut, the slab has an electric field inside, from a polar cut or from charge that passes between its sides, and it wasn't relaxed. Another termination of this face needn't have one. Such a field tilts a slab's levels, and makes its energy depend on its thickness. So its figures are unreliable, and none is given as a value."], "on_the_method": {"known_error": "None applies, since it gives no value."}}, "run_times": {"this_property": ["The learned potential PET-OMat, first guess at the structure, which DFT may not use (14 atoms): 8 s on 4 vCPUs (AMD EPYC).", "The learned potential PET-OMat, screening and relaxations of candidate slabs, 4 runs (at most 128 atoms): from 41 s (1 face) to 4.6 min (12 faces) on 16 vCPUs (AMD EPYC), summing to 7.6 min.", "r²SCAN+rVV10 single point, 28 runs: from 15 s (14 atoms, 66 k-points) to 12 min (112 atoms, 21 k-points, cell with vacuum) on 16 vCPUs, summing to 71 min.", "r²SCAN+rVV10 single point, 5 runs: from 13 s (14 atoms, 54 k-points) to 62 s (28 atoms, 24 k-points) on 4 vCPUs (Intel Xeon), summing to 2.7 min.", "r²SCAN+rVV10 relaxation in a fixed cell, 8 runs (cell with vacuum): from 27 s (28 atoms, 9 k-points, 4 steps) to 4.0 min (84 atoms, 6 k-points, 6 steps) on 16 vCPUs (Intel Xeon), summing to 15 min.", "r²SCAN+rVV10 single point with band energies, 4 runs (cell with vacuum): from 2.1 min (42 atoms, 9 k-points, bands at 20 k-points) to 7.6 min (84 atoms, 8 k-points, bands at 17 k-points) on 16 vCPUs (Intel Xeon), summing to 21 min.", "r²SCAN+rVV10 single point with band energies (14 atoms, 3×3×3 k-mesh, bands at 1 k-point): 12 s on 4 vCPUs (Intel Xeon).", "HSE06 single point with band energies (14 atoms, 3×3×3 k-mesh, bands at 1 k-point): 32 s on 16 vCPUs (Intel Xeon).", "HSE06 single point, 3 runs (cell with vacuum): from 56 s (28 atoms, 4 k-points) to 2.8 min (56 atoms, 2 k-points) on 16 vCPUs (Intel Xeon), summing to 5.3 min.", "Together these used 32 vCPU-hours.", "These runs were for 7 cuts of its faces together."]}}